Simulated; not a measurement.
{"formula": "SrRh2(P2O7)2", "space_group": "P-1", "property": "surface energy and band edges", "of": {"face": "(0 1 -1)", "terminations": ["O, with Sr at 0.78 Å, P at 1.46 Å and 2 O at 1.79 Å beneath it as cut", "O, with P at 1.46 Å and 2 O at 1.79 Å beneath it as cut"]}, "method": {"name": "r²SCAN on a slab", "program": "dft"}, "notes": ["The cut isn't flat, but goes round some atoms.", "The cut breaks 8.2 Sr–O (2.46 to 2.89 Å) and 4.1 Rh–O (2.01 Å) bonds per nm², for the two new faces together.", "The slab's two sides differ, so its energy and stress are their means, and any pair of numbers is in the order of the terminations.", "The slab is bare and stoichiometric. A learned potential (PET-OMat) chose its cut.", "The remaining notes are on the crystal's structure and ground state.", "In our tests on compounds of Rh, Ir, Pd, Pt or Au with oxygen or a halogen, the gap in r²SCAN was typically 30 to 50% narrower than HSE06's, which may itself be too wide."], "caution": "Some of these results are doubtful; see the notes after them.", "values": {"mean_surface_energy_J_per_m2": null, "ionisation_energy_eV": null, "electron_affinity_eV": null}, "structure": {"cell": {"a": 4.785, "b": 7.136, "c": 7.758, "alpha": 91.18, "beta": 91.66, "gamma": 107.78}, "sites": [["Sr", "1a", 0, 0, 0], ["Rh", "1b", 0, 0, 0.5], ["Rh", "1e", 0.5, 0.5, 0], ["P", "2i", 0.0507, 0.6309, 0.7617], ["P", "2i", 0.3784, 0.7593, 0.3073], ["O", "2i", 0.0892, 0.3522, 0.0646], ["O", "2i", 0.1043, 0.8272, 0.677], ["O", "2i", 0.1759, 0.8901, 0.2968], ["O", "2i", 0.1789, 0.5404, 0.3488], ["O", "2i", 0.3377, 0.5852, 0.7839], ["O", "2i", 0.3969, 0.1974, 0.5471], ["O", "2i", 0.4986, 0.758, 0.124]], "relaxed_in": "r²SCAN", "starting_structure": "a guess, made by putting other elements into another crystal's structure, and relaxing or resizing it with learned potentials", "slab": {"atoms": 63, "thickness_A": 15.6, "surface_cell": {"a": 4.79, "b": 10.43, "gamma": 76.7}}}, "ground_state": {"method": "r²SCAN", "program": "dft", "energy_above_hull_meV_per_atom": 0, "magnetic_order": "none"}, "notes_on_the_results": {"notes": ["As cut, the slab has an electric field inside, from a polar cut or from charge that passes between its sides, and it wasn't relaxed. Another termination of this face needn't have one. Such a field tilts a slab's levels, and makes its energy depend on its thickness. So its figures are unreliable, and none is given as a value."], "on_the_method": {"known_error": "None applies, since it gives no value."}}, "run_times": {"this_property": ["The learned potential PET-OMat, first guess at the structure, which DFT may not use (21 atoms): 14 s on 4 vCPUs (AMD EPYC).", "The learned potential PET-OMat, screening and relaxations of candidate slabs, 4 runs (at most 128 atoms): from 2.9 min (1 face) to 21 min (14 faces) on 16 vCPUs, summing to 32 min.", "r²SCAN relaxation in a fixed cell, 5 runs (cell with vacuum): from 57 s (84 atoms, 6 k-points, 10 steps) to 3.2 min (126 atoms, 8 k-points, 10 steps) on 16 vCPUs (AMD EPYC), summing to 9.0 min.", "r²SCAN single point, 13 runs: from 14 s (21 atoms, 144 k-points) to 2.5 min (63 atoms, 72 k-points, cell with vacuum) on 16 vCPUs (AMD EPYC), summing to 11 min.", "r²SCAN single point (21 atoms, 50 k-points): 13 s on 4 vCPUs (AMD EPYC).", "r²SCAN single point with band energies, 3 runs: from 9 s (21 atoms, 60 k-points, bands at 1 k-point) to 2.6 min (126 atoms, 12 k-points, bands at 17 k-points, cell with vacuum) on 16 vCPUs (AMD EPYC), summing to 4.9 min.", "r²SCAN single point with band energies (21 atoms, 30 k-points, bands at 1 k-point): 10 s on 4 vCPUs (AMD EPYC).", "HSE06 single point with band energies (21 atoms, 60 k-points, bands at 4 k-points): 34 s on 16 vCPUs (AMD EPYC).", "HSE06 single point, 2 runs (84 atoms, 6 k-points, cell with vacuum): 3.9 to 4.2 min each on 16 vCPUs (AMD EPYC).", "Together these used 18 vCPU-hours.", "These runs were for 4 cuts of its faces together."]}}